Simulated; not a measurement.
{"reaction": "Rh(acac)3 + HI → Rh(acac)2I + Hacac", "what": "Protolysis in the gas: the I of HI takes the place of acac on Rh, and that leaves with its H.", "abbreviations": {"Hacac": "acetylacetone (enol), C5H8O2", "acac": "acetylacetonate, C5H7O2"}, "about": "One reaction of two uncharged molecules in the gas. The first is a precursor for atomic layer or chemical vapour deposition, a fragment of one or the product of its earlier exchanges, and the other a co-reactant, etchant, by-product or radical that it may meet. Such reactions run where doses overlap, and are only analogues of those on a surface. The reaction was listed by rule, so the same pair may react faster in another way, and its molecules may never have been made. Each is taken as a monomer, though some, such as BH3 and many of Al's, dimerise. Formulas show which atoms are joined, and no multiple bonds.", "method": {"program": "PySCF 2.15.1, in Gaussian basis sets with density fitting. Elements beyond Kr have scalar-relativistic core potentials, and lighter ones no relativity.", "search": "The learned potential OrbMol-v2 searched each molecule's shapes, conformers and spins. It sought the path from random guesses with the bonds half made, and by drawing the free molecules together, and followed each saddle down on both sides. Isomers of one complex are taken to interconvert freely.", "structures": "The lowest few forms of each molecule and the lowest path's saddles were relaxed in ωB97X-D3(BJ), in def2-TZVP with def2-SVP on C and H. So were that path's intermediates, and the reactants' complex and the deepest one where the potential binds them by over 34 kJ/mol, in one whole spin. That functional also gave the harmonic vibrations (by finite differences), the dipoles, the Mayer bond orders and the Hirshfeld charges, whose free atoms are spherical, spin-restricted Hartree–Fock ones.", "energies": "Single points on those structures in def2-TZVPD, with no counterpoise correction. ωB97M-V is the main method, and each molecule has the spin that is lowest in it. Open shells are unrestricted, and so is a singlet saddle, pair's complex or molecule with a partly filled d shell, where ωB97X-D3(BJ) finds that lower. Those states were tested for stability only in that functional, from which the others start. The d⁰ molecules of Cr, Ru and Os were tested too, unless a doubt says otherwise, but are taken as open shells only where all four functionals prefer that by 8 kJ/mol or more, since exact exchange favours it. Other singlet molecules are restricted and untested. r²SCAN has no exact exchange, and usually puts barriers too low. Spin–orbit coupling is left out, but for the levels of free O, OH and halogen atoms, which are from separate first-order PBE0 runs in our DFT code.", "thermal_terms": "Ideal gases at 1 bar, of rigid rotors with unscaled harmonic vibrations, each in one conformer. The entropy of modes under about 100 cm⁻¹ is damped by Grimme's formula. All the methods share these terms.", "rates": "Transition-state theory from the free reactants over each saddle, with Eckart's tunnelling. That is in series with their meeting, as hard spheres 5 Å across, and with the products' parting, by detailed balance with such a meeting (or for a single product, with its falling apart at kT/h). They're forward rates, in the limit of high pressure, with any complex in a steady state. An error of 10 kJ/mol changes one eightfold at 300 °C. The shared entropies' error can be tenfold too, and isn't in the spread."}, "known_errors": ["Against measurements on small molecules, ωB97M-V missed three of our five marks. Its reaction enthalpies are off by 7 kJ/mol on average (8%) in 27 cases with no transition metal, which passed, and by 20 (24%) in 14 with one, which missed. Its 16 rates of abstraction are off threefold on average, which passed. Its 12 other rates are off twentyfold, and their changes between like cases by 106%, which missed. The worst are its only two of transition metals: Ti(NMe2)4 with NH3 is ten million times too slow, for no known reason, and Fe(CO)4 with H2, which changes spin, 20,000 times too fast. Its 20 activation energies are off by 7 kJ/mol (42%), which missed. In that order CCSD(T), which lacks that Ti case, is off by 6%, 16%, elevenfold, eightfold and 21%. Four more cases have no calculated rate. Nearly all the rates are of silanes and germanes, and none is of Mo, W, Ru, Rh or Ir, nor of an exchange between centres, a silylation, an addition to an oxo or a transfer of O.", "In 47 random cases with a rate, most of them small, a separate search from other random starts gave one over ten times higher in 1 (2%), by 300,000 times, and over ten times lower in 2.", "DFT refines only the potential's lowest saddle for a stage, unless that fails. "], "molecules": {"Rh(acac)3": {"spin": "singlet", "reacting_bonds": ["Rh–O 2.00 Å, order 0.56; summed over that group's 2 donor atoms, 1.11"], "charges_e": ["Rh +0.56"], "dipole_D": 0.01, "symmetry_number": 6}, "HI": {"spin": "singlet", "reacting_bonds": ["H–I 1.61 Å, order 0.99"], "dipole_D": 0.51, "symmetry_number": 1}, "Rh(acac)2I": {"spin": "singlet", "reacting_bonds": ["Rh–I 2.50 Å, order 1.16"], "charges_e": ["Rh +0.48"], "dipole_D": 1.7, "symmetry_number": 2}, "Hacac": {"spin": "singlet", "reacting_bonds": ["H–O 1.01 Å, order 0.86"], "dipole_D": 3.23, "symmetry_number": 1}}, "reaction_enthalpy_at_298_K_kJ_mol": {"ωB97M-V": 31.4, "PW6B95-D3(BJ)": 17.2, "PBE0-D3(BJ)": 17.5, "r²SCAN-D4": 41.7, "range": "24.5 kJ/mol, 91% of their mean size", "signs": "agree"}, "of_which_zero_point_kJ_mol": 11.1, "reaction_entropy_at_298_K_J_mol_K": 52.2, "ωB97M-V_reaction_free_energy_at_1_bar_kJ_mol": {"100 °C": 11.4, "200 °C": 5.6, "300 °C": -0.2, "400 °C": -5.9}, "paths": [{"whole_spin": "singlet", "tries": 232, "path": "The lowest found. A lower one may exist.", "stages": [{"imaginary_mode_cm-1": "106i", "enthalpy_over_the_free_reactants_at_298_K_kJ_mol": {"ωB97M-V": 72.8, "PW6B95-D3(BJ)": 68.3, "PBE0-D3(BJ)": 67.6, "r²SCAN-D4": 70.3, "range": "5.2 kJ/mol, 7% of their mean size", "signs": "agree"}, "of_which_zero_point_kJ_mol": 14.0, "entropy_at_298_K_J_mol_K": -143.7, "parting": ["Rh–O 2.08 Å, order 0.40; summed over that group's 2 donor atoms, 0.53", "H–I 2.22 Å, order 0.25"], "forming": ["Rh–I 3.46 Å, order 0.29", "H–O 1.01 Å, order 0.79"], "charge_on_the_first_reactants_atoms_e": 0.37, "structure_Å": "Rh 0.00 0.00 0.00; C 2.91 3.53 0.73; H 2.76 4.59 0.49; H 2.58 3.32 1.76; H 3.99 3.29 0.68; C 2.15 2.64 -0.20; O 2.31 1.33 -0.05; C 1.35 3.10 -1.20; H 1.34 4.17 -1.42; C 0.55 2.24 -2.03; C 0.01 2.82 -3.32; H -0.50 2.04 -3.90; H -0.71 3.62 -3.07; H 0.82 3.27 -3.91; O 0.26 1.06 -1.78; C -2.44 2.73 2.13; H -3.24 2.58 2.87; H -1.67 3.38 2.57; H -2.84 3.24 1.24; C -1.77 1.44 1.73; O -1.04 1.54 0.69; C -1.97 0.29 2.51; H -2.63 0.39 3.37; C -1.31 -0.94 2.35; C -1.51 -2.02 3.37; H -2.40 -1.86 3.98; H -1.55 -3.00 2.88; H -0.62 -2.01 4.03; O -0.49 -1.25 1.42; C -3.04 -1.99 -2.08; H -3.07 -2.93 -2.64; H -3.36 -1.16 -2.72; H -3.75 -2.05 -1.24; C -1.66 -1.70 -1.54; O -1.62 -0.60 -0.88; C -0.61 -2.58 -1.78; H -0.85 -3.48 -2.36; C 0.73 -2.42 -1.37; C 1.75 -3.47 -1.72; H 2.62 -2.98 -2.19; H 2.11 -3.93 -0.79; H 1.35 -4.24 -2.38; O 1.18 -1.44 -0.70; I 1.78 0.56 2.91; H 2.55 1.09 0.90"}], "lowest_complexes_found": [{"what": "the products' complex", "enthalpy_over_the_free_reactants_at_298_K_kJ_mol": {"ωB97M-V": -58.6, "PW6B95-D3(BJ)": -60.8, "PBE0-D3(BJ)": -64.2, "r²SCAN-D4": -52.7, "range": "11.5 kJ/mol, 19% of their mean size", "signs": "agree"}, "entropy_at_298_K_J_mol_K": -132.9, "parting": ["Rh–O 2.06 Å, order 0.29", "H–I 4.20 Å, order 0.00"], "forming": ["Rh–I 2.60 Å, order 0.98", "H–O 0.99 Å, order 0.90"], "charge_on_the_first_reactants_atoms_e": 0.17}]}], "rates": {"°C": [100, 200, 300, 400], "log10_rate_constant_cm3_per_molecule_and_s": {"ωB97M-V": [-24.2, -21.9, -20.4, -19.3], "PW6B95-D3(BJ)": [-23.5, -21.4, -19.9, -18.9], "PBE0-D3(BJ)": [-23.4, -21.3, -19.9, -18.9], "r²SCAN-D4": [-23.8, -21.6, -20.1, -19.1], "range": [0.8, 0.6, 0.5, 0.4]}, "ωB97M-V_log10_chance_per_collision": [-14.5, -12.3, -10.8, -9.8], "ωB97M-V_limited_at_300_°C_by": "a saddle", "ωB97M-V_tunnelling_factor_at_the_highest_saddle": [1.0, 1.0, 1.0, 1.0]}, "run_times": ["search over shapes, conformers and spins, with the learned potential OrbMol-v2, 2 runs (30 to 43 atoms): 168 to 277 s each on 16 vCPUs (AMD EPYC).", "ωB97X-D3(BJ) relaxations and vibrations, and single points in four functionals, in PySCF (43 atoms): 12,859 s on 32 vCPUs (AMD EPYC).", "search over shapes, conformers and spins, with the learned potential OrbMol-v2, 2 runs (2 to 15 atoms): 7 to 67 s each on 4 vCPUs (AMD EPYC, Intel Xeon).", "ωB97X-D3(BJ) relaxations and vibrations, and single points in four functionals, in PySCF (2 atoms): 11 s on 4 vCPUs (AMD EPYC).", "ωB97X-D3(BJ) relaxations and vibrations, and single points in four functionals, in PySCF (30 atoms): 10,138 s on 16 vCPUs (AMD EPYC).", "ωB97X-D3(BJ) relaxations and vibrations, and single points in four functionals, in PySCF (15 atoms): 399 s on 8 vCPUs (AMD EPYC).", "search for a reaction's path, with the learned potential OrbMol-v2 (45 atoms): 2,107 s on 16 vCPUs (Intel Xeon).", "ωB97X-D3(BJ) saddle search and vibrations, and single points in four functionals, in PySCF (45 atoms): 16,629 s on 32 vCPUs (Intel Xeon).", "ωB97X-D3(BJ) relaxation of a complex, its vibrations, and single points in four functionals, in PySCF (45 atoms): 23,009 s on 32 vCPUs (Intel Xeon).", "search for a reaction's path, with the learned potential OrbMol-v2 (45 atoms): 1,938 s on 32 vCPUs (AMD EPYC)."]}